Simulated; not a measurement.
{"material": "Pmc2₁ InGaN₂(100) [wurtzite (11-20)] on C2/m Al₂O₃(100)", "family": "junctions of semiconductors and insulators", "design": {"substrate": "Al2O3 C2/m", "film": "InGaN2", "fit": 1}, "method": "One abrupt interface between two stoichiometric slabs in vacuum, at 0 K, with the film strained to the substrate. Indices are on the axes of each space group's standard setting. Each crystal was relaxed beforehand in r²SCAN+rVV10 in VASP. The learned potential PET-MAD ranked its faces and endings, and with D3 chose the arrangement, and but for magnetic metals and some other magnets set the film's thinning and inner displacements and each slab's far face, which DFT holds as they are. r²SCAN+rVV10 in our DFT code (PAW, 480 eV, dipole correction) relaxed up to 6 Å on each side of the interface, and the same atoms of each slab alone, for up to three pairs of endings. The values are those of the pair with the highest work of separation less the cost of its two cuts, which is the potential's less what the bare slabs gain in DFT. Band edges are those of the unstrained bulk crystals in HSE06, plus any spin–orbit shift from r²SCAN in VASP, lined up by the atoms' potentials in each slab's middle, and followed to the interface along any field there.", "check_against_measurements": {"summary": "The valence offsets were compared with published measurements on 103 pairs, whatever face was measured, and the conduction offsets on 40, many of them derived from measured gaps. They were 0.91 and 0.93 eV off (root mean square). Half of the valence offsets were within 0.38 eV, but 19 missed by over 1 eV, and the worst by 3.9 eV. Sorted afterwards, those with a face that is said to be made neutral by a partly filled plane, or with a warning of a field, did no better than predicting no change, and those with a gap of over 6 eV were about 1.2 eV off. The work and the dipole are unchecked. About a fifth of the library was added after this comparison: most of its magnets, ordered alloys and semimetals, every crystal of over 24 atoms, and those with Pr, Nd or a noble gas.", "properties": {"valence offset": {"bar": "missed, with a mean error in a change of 0.92 eV, against a bar of 0.35 and 1.76 for predicting no change", "least_change_taken_as_resolved": "0.95 eV"}, "conduction offset": {"bar": "missed, with a mean error in a change of 0.70 eV, against a bar of 0.35 and 1.42 for predicting no change", "least_change_taken_as_resolved": "0.95 eV"}}}, "known_limit": "Our DFT code often warns that a k-mesh, which is shifted off Γ, lacks the crystal's symmetry. For 107 bulk crystals with that warning, the HSE06 gaps were within 0.1 eV of VASP's. Its effect on the slabs is untested.", "warnings": ["Under this face, InGaN₂'s ordered cell has planes with unlike shares of In and Ga, where a random alloy's are alike. So its bare levels and the values belong to this ordering and ending, and needn't be the alloy's.", "InGaN₂ is a small ordered cell, which stands for a crystal whose mixed atoms are usually disordered. Its gap and band edges may differ from a random one's by a few tenths of an eV.", "Nothing tests how far the two crystals would react in time, or whether this interface could be grown. Other faces, endings or oxygen contents can give very different values."], "substrate": {"formula": "Al2O3", "space_group": "C2/m", "lattice_lengths_A": [11.754, 2.903, 5.61], "face": "(100)", "cells_in_the_ending": 1, "outer_planes_before_relaxing": "AlO₂, Al at 0.9 Å, O₂ at 2.0 Å", "on_the_relaxed_bare_face": "each element's outermost atom lies at a depth of 0.0 Å for O and 0.3 Å for Al", "hse06_gap_eV": 6.64, "r2scan_rvv10_gap_without_spin_orbit_coupling_eV": 5.57, "spin_orbit_coupling_included": false, "bare_ionisation_energy_eV": 7.94, "bare_electron_affinity_eV": 1.3}, "film": {"formula": "InGaN2", "space_group": "Pmc2_1", "lattice_lengths_A": [3.341, 5.848, 5.45], "face": "(100)", "cells_in_the_ending": 1, "outer_planes_before_relaxing": "Ga₂N₂, In₂N₂ at 1.7 Å", "on_the_relaxed_bare_face": "each element's outermost atom lies at a depth of 0.0 Å for N, 0.3 Å for Ga and 1.6 Å for In", "note": "The lattice lengths are the unstrained crystal's, and the bare levels the strained film's.", "hse06_gap_eV": 1.59, "r2scan_rvv10_gap_without_spin_orbit_coupling_eV": 0.82, "spin_orbit_coupling_included": true, "bare_ionisation_energy_eV": 6.7, "bare_electron_affinity_eV": 5.1}, "fit": "1 cell of InGaN₂(100) on 2 of Al₂O₃(100), with [001] along [001], in 32.6 Å² and 136 atoms; the film is strained by +2.9% and −0.7% in the plane and −0.5% along its normal", "values": {"valence_offset_eV": 1.47, "conduction_offset_eV": -3.58, "work_of_separation_J_per_m2": 0.81, "shortest_distance_across_A": 2.03, "interface_dipole_eV": 0.22, "alignment": "straddling (type I), with the lower conduction edge in InGaN₂ and the higher valence edge in InGaN₂"}, "standard_errors": {}, "definitions": {"valence_offset_eV": "The film's valence edge less the substrate's.", "conduction_offset_eV": "The film's conduction edge less the substrate's.", "work_of_separation_J_per_m2": "The energy to part the interface into two relaxed slabs, with the film still strained.", "shortest_distance_across_A": "The shortest distance between an atom of the substrate and one of the film.", "interface_dipole_eV": "How far joining raises the film's levels against the substrate's, from where a common vacuum level puts them."}, "search": ["the learned potential PET-MAD, with D3's dispersion, relaxed 32 placings of 2 pairs of endings, and has a work of separation of 0.76 J/m² for this one", "Al₂O₃ ends, before relaxing and in one cell of its face, in AlO₂, Al at 0.9 Å, O₂ at 2.0 Å", "InGaN₂ ends, before relaxing and in one cell of its face, in Ga₂N₂, In₂N₂ at 1.7 Å", "InGaN₂'s indices are on its ordered cell's axes, and its (100) is the (11-20) face of its parent wurtzite"], "other_endings": ["in the same DFT with InGaN₂ ending in In₂N₂, Ga₂N₂ at 1.7 Å, which ranks 0.05 J/m² behind: valence offset +1.84 eV, conduction offset −3.20 eV, dipole −0.48 eV and work of separation 0.76 J/m², with a bare ionisation energy of 5.61 eV for InGaN₂ and N–Al nearest across (its joined cell's furthest atom, of In, moved 0.30 Å)"], "bonding": "shortest distance across 2.03 Å (N–Al, the film's atom first); contacts within 1.17 times their covalent radii and 0.7 Å of both atoms' shortest: N–Al 3.1 per nm² at 2.03 Å, Ga–O 3.1 per nm² at 2.16 Å", "structure": {"cell_A": [[0.0, 5.61, 0.0], [-5.806, 0.0, 0.0], [0.0, 0.0, 57.6]], "symbols": "O O Al Al O O Al Al O O O O Al Al O O Al Al O O O O Al Al O O Al Al O O O O Al Al O O Al Al O O O O Al Al O O Al Al O O O O Al Al O O Al Al O O O O Al Al O O Al Al O O O O Al Al O O Al Al O O In In N N Ga Ga N N In In N N Ga Ga N N In In N N Ga Ga N N In In N N Ga Ga N N In In N N Ga Ga N N In In N N Ga Ga N N In In N N Ga Ga N N", "substrate_atoms": 80, "positions_from_the_learned_potential_A": [[-1.45, 1.14, 6.51], [-1.45, 4.31, 6.53], [-2.9, 5.53, 6.77], [-1.45, 2.72, 7.35], [-2.9, 2.7, 8.36], [-2.9, 5.56, 8.58], [-1.45, 5.52, 9.55], [-2.9, 2.8, 10.24], [-1.45, 3.97, 10.33], [-1.45, 1.45, 10.44], [-2.9, 2.64, 12.19], [-0.0, 0.11, 12.32], [-1.45, 1.28, 12.36], [-2.9, 4.16, 13.13], [-1.45, 4.11, 14.11], [-1.45, 1.41, 14.22], [-2.9, 1.36, 15.2], [-1.45, 4.23, 15.97], [-2.9, 5.41, 16.01], [-0.0, 2.88, 16.14], [-1.45, 4.06, 17.89], [-1.45, 1.53, 18.02], [-2.9, 2.71, 18.06], [-1.45, 5.59, 18.83], [-2.9, 5.54, 19.81], [-2.9, 2.83, 19.92], [-1.45, 2.78, 20.9], [-2.9, 0.05, 21.67], [-1.45, 1.23, 21.71], [-1.45, 4.31, 21.84], [-2.91, 5.49, 23.59], [-5.79, 2.98, 23.71], [-1.46, 4.13, 23.77], [-2.94, 1.42, 24.51], [-1.44, 1.37, 25.4], [-1.47, 4.24, 25.63], [-0.01, 4.25, 26.61], [-1.43, 1.45, 27.18], [-0.03, 2.71, 27.51], [-0.07, 0.19, 27.47], [-4.35, 1.14, 6.51], [-4.35, 4.31, 6.53], [-5.81, 5.53, 6.77], [-4.35, 2.72, 7.35], [-5.81, 2.7, 8.36], [-5.8, 5.56, 8.58], [-4.35, 5.52, 9.55], [-5.8, 2.8, 10.24], [-4.35, 3.97, 10.33], [-4.35, 1.45, 10.44], [-5.81, 2.64, 12.19], [-2.9, 0.11, 12.32], [-4.35, 1.28, 12.36], [0.0, 4.16, 13.13], [-4.35, 4.11, 14.11], [-4.35, 1.41, 14.22], [0.0, 1.36, 15.2], [-4.35, 4.23, 15.97], [0.0, 5.41, 16.01], [-2.9, 2.88, 16.14], [-4.35, 4.06, 17.89], [-4.35, 1.53, 18.02], [0.0, 2.71, 18.06], [-4.35, 5.59, 18.83], [0.0, 5.54, 19.81], [0.0, 2.83, 19.92], [-4.35, 2.78, 20.9], [0.0, 0.05, 21.67], [-4.35, 1.23, 21.71], [-4.35, 4.31, 21.84], [-5.8, 5.48, 23.59], [-2.92, 2.97, 23.7], [-4.35, 4.15, 23.78], [-5.78, 1.41, 24.48], [-4.37, 1.36, 25.52], [-4.33, 4.26, 25.68], [-2.88, 4.19, 26.69], [-4.4, 1.4, 27.46], [-2.89, 2.57, 27.37], [-2.8, 0.17, 27.58], [-1.56, 3.02, 50.98], [-5.63, 0.22, 50.98], [-1.77, 0.97, 51.09], [-5.43, 3.78, 51.09], [-2.66, 0.36, 49.5], [-4.53, 3.16, 49.49], [-2.77, 3.99, 49.51], [-4.43, 1.18, 49.51], [-1.7, 3.14, 47.8], [-5.49, 0.34, 47.8], [-1.77, 0.94, 47.81], [-5.42, 3.75, 47.8], [-2.66, 0.35, 46.15], [-4.53, 3.15, 46.15], [-2.76, 3.98, 46.15], [-4.43, 1.18, 46.15], [-1.7, 3.15, 44.49], [-5.49, 0.33, 44.49], [-1.77, 0.95, 44.49], [-5.43, 3.75, 44.49], [-2.66, 0.35, 42.83], [-4.53, 3.15, 42.83], [-2.76, 3.98, 42.83], [-4.43, 1.18, 42.83], [-1.7, 3.15, 41.17], [-5.49, 0.33, 41.17], [-1.77, 0.95, 41.17], [-5.43, 3.75, 41.17], [-2.66, 0.35, 39.5], [-4.53, 3.15, 39.5], [-2.76, 3.98, 39.5], [-4.43, 1.18, 39.51], [-1.7, 3.15, 37.84], [-5.49, 0.33, 37.84], [-1.77, 0.95, 37.84], [-5.43, 3.75, 37.84], [-2.66, 0.35, 36.18], [-4.53, 3.15, 36.18], [-2.76, 3.98, 36.18], [-4.43, 1.18, 36.18], [-1.7, 3.15, 34.52], [-5.49, 0.33, 34.52], [-1.77, 0.95, 34.52], [-5.43, 3.75, 34.52], [-2.68, 0.33, 32.87], [-4.52, 3.14, 32.91], [-2.76, 3.98, 32.87], [-4.45, 1.17, 32.81], [-1.68, 3.13, 31.18], [-5.52, 0.36, 31.08], [-1.76, 0.96, 31.18], [-5.48, 3.79, 31.29], [-2.84, 0.25, 29.72], [-4.37, 3.1, 29.92], [-2.83, 4.04, 29.7], [-4.4, 1.29, 29.49]], "relaxed_positions_A": [[-1.45, 1.14, 6.51], [-1.45, 4.31, 6.53], [-2.9, 5.53, 6.77], [-1.45, 2.72, 7.35], [-2.9, 2.7, 8.36], [-2.9, 5.56, 8.58], [-1.45, 5.52, 9.55], [-2.9, 2.8, 10.24], [-1.45, 3.97, 10.33], [-1.45, 1.45, 10.44], [-2.9, 2.64, 12.19], [0.0, 0.11, 12.32], [-1.45, 1.28, 12.36], [-2.9, 4.16, 13.13], [-1.45, 4.11, 14.11], [-1.45, 1.41, 14.22], [-2.9, 1.36, 15.2], [-1.45, 4.23, 15.97], [-2.9, 5.41, 16.01], [0.0, 2.88, 16.14], [-1.45, 4.06, 17.89], [-1.45, 1.53, 18.02], [-2.9, 2.71, 18.06], [-1.45, 5.59, 18.83], [-2.9, 5.54, 19.81], [-2.9, 2.83, 19.92], [-1.45, 2.78, 20.9], [-2.9, 0.05, 21.67], [-1.45, 1.23, 21.71], [-1.45, 4.31, 21.84], [-2.91, 5.49, 23.6], [-5.79, 2.98, 23.72], [-1.45, 4.13, 23.77], [-2.93, 1.42, 24.52], [-1.44, 1.37, 25.41], [-1.46, 4.24, 25.64], [-0.01, 4.25, 26.62], [-1.42, 1.45, 27.19], [-0.03, 2.71, 27.53], [-0.06, 0.19, 27.47], [-4.35, 1.14, 6.51], [-4.35, 4.31, 6.53], [-5.81, 5.53, 6.77], [-4.35, 2.72, 7.35], [-5.81, 2.7, 8.36], [-5.8, 5.56, 8.58], [-4.35, 5.52, 9.55], [-5.8, 2.8, 10.24], [-4.35, 3.97, 10.33], [-4.35, 1.45, 10.44], [-5.81, 2.64, 12.19], [-2.9, 0.11, 12.32], [-4.35, 1.28, 12.36], [0.0, 4.16, 13.13], [-4.35, 4.11, 14.11], [-4.35, 1.41, 14.22], [0.0, 1.36, 15.2], [-4.35, 4.23, 15.97], [0.0, 5.41, 16.01], [-2.9, 2.88, 16.14], [-4.35, 4.06, 17.89], [-4.35, 1.53, 18.02], [0.0, 2.71, 18.06], [-4.35, 5.59, 18.83], [0.0, 5.54, 19.81], [0.0, 2.83, 19.92], [-4.35, 2.78, 20.9], [0.0, 0.05, 21.67], [-4.35, 1.23, 21.71], [-4.35, 4.31, 21.84], [-5.79, 5.48, 23.59], [-2.91, 2.97, 23.71], [-4.35, 4.15, 23.78], [-5.77, 1.41, 24.49], [-4.37, 1.36, 25.53], [-4.33, 4.26, 25.68], [-2.88, 4.19, 26.69], [-4.39, 1.39, 27.47], [-2.88, 2.57, 27.38], [-2.8, 0.16, 27.58], [-1.57, 3.03, 50.98], [-5.64, 0.23, 50.98], [-1.77, 0.98, 51.1], [-5.44, 3.79, 51.09], [-2.67, 0.36, 49.5], [-4.54, 3.17, 49.5], [-2.77, 4.0, 49.51], [-4.43, 1.19, 49.51], [-1.71, 3.15, 47.8], [-5.5, 0.34, 47.81], [-1.78, 0.95, 47.81], [-5.43, 3.75, 47.81], [-2.67, 0.36, 46.16], [-4.54, 3.15, 46.15], [-2.77, 3.99, 46.15], [-4.44, 1.18, 46.16], [-1.71, 3.16, 44.49], [-5.5, 0.34, 44.49], [-1.77, 0.96, 44.49], [-5.44, 3.75, 44.49], [-2.67, 0.36, 42.83], [-4.54, 3.15, 42.83], [-2.77, 3.99, 42.83], [-4.44, 1.18, 42.83], [-1.71, 3.16, 41.17], [-5.5, 0.34, 41.17], [-1.77, 0.96, 41.17], [-5.44, 3.75, 41.17], [-2.67, 0.36, 39.51], [-4.54, 3.15, 39.51], [-2.77, 3.99, 39.51], [-4.44, 1.18, 39.51], [-1.71, 3.16, 37.84], [-5.5, 0.34, 37.85], [-1.77, 0.96, 37.84], [-5.44, 3.75, 37.84], [-2.67, 0.36, 36.18], [-4.54, 3.15, 36.18], [-2.77, 3.99, 36.18], [-4.44, 1.18, 36.18], [-1.71, 3.16, 34.52], [-5.5, 0.34, 34.52], [-1.77, 0.96, 34.52], [-5.44, 3.75, 34.52], [-2.69, 0.34, 32.87], [-4.53, 3.15, 32.91], [-2.77, 3.98, 32.88], [-4.46, 1.17, 32.82], [-1.71, 3.14, 31.19], [-5.52, 0.36, 31.09], [-1.76, 0.96, 31.2], [-5.49, 3.79, 31.29], [-2.84, 0.25, 29.73], [-4.4, 3.1, 29.9], [-2.85, 4.04, 29.7], [-4.4, 1.29, 29.49]], "largest_force_eV_per_A": 0.024}, "run_times": ["structure search with the learned potential PET-MAD and D3 (136 atoms): 252 s on 16 vCPUs (Intel Xeon).", "r²SCAN+rVV10 potentials and edges of a bulk crystal in our DFT code, 2 runs (8 to 10 atoms): 4 to 5 s each on 16 vCPUs (AMD EPYC, Intel Xeon).", "HSE06 band edges of a bulk crystal in our DFT code, 2 runs (8 to 10 atoms): 22 to 27 s each on 16 vCPUs (AMD EPYC, Intel Xeon).", "r²SCAN+rVV10 relaxation of a slab in our DFT code, 5 runs (56 to 136 atoms): 48 to 304 s each on 16 vCPUs (AMD EPYC, Intel Xeon).", "r²SCAN+rVV10 single point of a slab in our DFT code, 5 runs (56 to 136 atoms): 31 to 236 s each on 16 vCPUs (AMD EPYC, Intel Xeon)."]}